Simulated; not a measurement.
{"film": "amorphous In–Ga–Zn oxide (In:Ga:Zn = 1:3:2)", "defect": "an oxygen vacancy", "series": "Oxygen vacancies in amorphous In–Ga–Zn oxide (In:Ga:Zn = 1:3:2), from site to site", "method": "Plane-wave PAW DFT in our DFT code, at the one k-point (¼, ¼, ¼) and at the film's own fixed lattice. r²SCAN found the structures, with the middle of a smooth cutoff at 330 eV in the searches and then at 540 eV. HSE06, DD-PBE0 and HISS are single points at those structures, at 510 eV. DD-PBE0 has 1/ε∞ = 0.294 of exact exchange, by the film's calculated ε∞, and HISS is a double range-separated hybrid. An even number of electrons was relaxed without spin, and then tested for a lower magnetic state in r²SCAN, but in the hybrids only at saddles with a narrow gap. \"HSE06, relaxed\" is no single point, but has each structure converged again in HSE06. At each charge DFT relaxed starting structures about the site, and for a full shell that stayed there a learned potential proposed more. The lowest form at the site was taken, which needn't be the lowest in the cell. Where hops were searched, it then settled, step by step, into any lower minimum that it reaches with its electrons kept, either over less than 0.2 eV or, if that minimum is no hop away, by a way no higher than its lowest hop. Values are for the settled form unless they say otherwise. A vacancy lies at that O site of the perfect film which is left over when all O are matched to those by the least movement, so it can move while trapped electrons stay on some of the same metals. An ionised one often settles at another site, and its main level then includes that move. Annealing, which wasn't done, would let an ionised one find lower sites and the glass close up further about it, and so raise its levels. A hop moves an O or H by over 1.5 Å to another site, or changes what an H is bonded to. It keeps any trapped electrons at every minimum and saddle on its way, and in r²SCAN has a barrier back of at least 0.15 eV. Its barrier is r²SCAN's highest saddle over the start, with no zero-point energy or correction for images. Where it has several, those within 0.1 eV of that one were tested too, and some lower ones, as where its prefactor is large. Its rate adds the waiting time over any of them that lengthens the wait by a quarter or more in some method. An untested one may still be the slowest. A rate is along that one way, and counts no time in any minimum but the start. A hop's end may fall further. A single hop may be undone, so these aren't the activation energies of diffusion. Climbing-image nudged elastic bands (NEBs) ran towards the likeliest neighbouring minima. A saddle was sought at each hump, and any that converged was relaxed down both sides, until saddles, or NEBs with no hump, joined the two ends, or a few rounds had run. The lowest hops found are given, with each sort of end in turn. Rates are from harmonic transition-state theory with quantum modes and no thermal expansion, times Skodje and Truhlar's tunnelling factor for a parabolic barrier. A prefactor is one saddle's rate divided by exp(−barrier/kT), so it includes the zero-point energy, which the barrier leaves out. Every method's rate has r²SCAN's prefactor, in which any other mode within 15 cm⁻¹ of zero counts as 15. The modes are the whole cell's, at the lower cutoff. Structures and charges are r²SCAN's. In, Ga and Zn count as bonded to O within 2.65, 2.35 and 2.5 Å, and to H within 2.45, 2.2 and 2.25. A bond to O is broken or made if it passes that by 0.15 Å on both sides. Coordinates are in Å from the O, the vacant site, the H or the middle of two H.", "film's_making": "The film is modelled by 8 cubic, periodic and stoichiometric cells of 168 atoms, with no surface and no hydrogen of their own. A learned potential cooled each from a melt, at 10 K/ps from 1,900 to 700 K, at no pressure. r²SCAN relaxed the cells to zero pressure, though a cube keeps a shear stress of about 1 GPa, and aged them: it put a vacancy (neutral, and +2) or a proton at each O, or a hydride beside each metal atom, relaxed, undid that and relaxed again, and kept any form that was over 0.04 eV lower with no O–O or metal–metal bond. A wider search can still find lower ones. A sputtered or ALD film isn't made so, and its structure may differ.", "known_errors": "At 34 sites r²SCAN's search was repeated with twice the effort and another seed. Of their 50 lowest barriers, 37 stayed within 0.05 eV. The rest moved by a median of 24%, and three several-fold, mostly as the defect began in another form. At the full cutoff and with opposite finite differences, 12 hops' r²SCAN prefactors moved by 0.08 of a decade (root mean square; 20%), but the harmonic approximation itself wasn't tested. Converged again in cells eight times as large, in r²SCAN at the lower cutoff, 61 barriers moved by 0.10 eV (root mean square; 12% of their mean), and most where the defect rearranges the film widely. Nine more had saddles whose filled level lay over r²SCAN's conduction edge or within 0.3 eV of it, and at least four of those ionised. Even with their electrons kept at the defect, the nine fell by 25% on average (17% in HSE06 at those structures), and two by over 75%. At the same structures, 31 r²SCAN barriers differed in VASP by 0.05 eV (root mean square; 6%). Against the RPA at the same structures, 36 barriers of defects with H were on average 12% lower in r²SCAN, and 7 to 8% in HSE06 and DD-PBE0, while HISS's scattered by 12%. For 24 of bare vacancies, the root mean square difference was 5% in HSE06 and DD-PBE0, 10% in r²SCAN and 14% in HISS. ", "lab_check": "We found no measured barrier or rate that is known to be this defect's, so these values are unchecked. Models of films' anneals and transistors' drift that were built on like calculations have missed their tests against measurements.", "cell": {"atoms": "In12 Ga36 Zn24 O96", "side_Å": 12.93, "film's_density_g/cm³": 5.48}, "site": "cell 7, site 155 (Ga3Zn), an O that was chosen at random, apart from its cell's others", "note_on_the_runs": "A run of rough relaxations has up to four, with the time of all and the steps of the longest.", "run_times": ["rough r²SCAN relaxations of a search, in our DFT code, 4 runs (167 atoms): 81 to 607 s each on 8 vCPUs (AMD EPYC).", "rough r²SCAN bands, with their saddles and descents, in our DFT code, 42 runs (167 atoms): 72 to 1,349 s each on 8 vCPUs (AMD EPYC, AMD EPYC 9755, Intel Xeon).", "a rough r²SCAN saddle and its descents, in our DFT code, 5 runs (167 atoms): 197 to 572 s each on 4 vCPUs (AMD EPYC, AMD EPYC 9755).", "rough r²SCAN relaxations of a search, in our DFT code, 12 runs (167 atoms): 191 to 1,568 s each on 4 vCPUs (AMD EPYC, AMD EPYC 9755, Intel Xeon).", "r²SCAN saddle search and single point, in our DFT code, 5 runs (167 atoms): 329 to 541 s each on 8 vCPUs (AMD EPYC 9755, Intel Xeon).", "single points in HSE06, DD-PBE0, HISS, with the search for lower states, in our DFT code, 7 runs (167 atoms): 38 to 94 s each on one H100.", "HSE06 saddle search and single point, in our DFT code, 4 runs (167 atoms): 27 to 42 s each on one H100.", "r²SCAN relaxation and single point, in our DFT code, 4 runs (167 atoms): 231 to 336 s each on 8 vCPUs (AMD EPYC, AMD EPYC 9755, Intel Xeon).", "single points in HSE06, DD-PBE0, HISS, with the search for lower states, in our DFT code (167 atoms): 43 s on one H200.", "HSE06 relaxation and single point, in our DFT code (167 atoms): 24 s on one H200.", "the whole cell's rough r²SCAN force constants, by finite differences, in our DFT code, 8 runs (167 atoms): 171 to 224 s each on one H100.", "HSE06 relaxation and single point, in our DFT code, 3 runs (167 atoms): 22 to 28 s each on one H100.", "rough r²SCAN bands, with their saddles and descents, in our DFT code, 11 runs (167 atoms): 990 to 6,122 s each on 4 vCPUs (AMD EPYC, Intel Xeon).", "rough r²SCAN bands, with their saddles and descents, in our DFT code, 13 runs (167 atoms): 26 to 87 s each on one H100.", "single points in r²SCAN, HSE06, DD-PBE0, HISS, with the search for lower states, in our DFT code, 3 runs (167 atoms): 40 to 45 s each on one H100."]}